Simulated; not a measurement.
{"material": "Fm-3m SnF₃(100) on Fm-3m PbSe(100)", "family": "junctions of semiconductors and insulators", "design": {"substrate": "PbSe", "film": "SnF3", "fit": 1}, "method": "One abrupt interface between two stoichiometric slabs in vacuum, at 0 K, with the film strained to the substrate. Indices are on the axes of each space group's standard setting. Each crystal was relaxed beforehand in r²SCAN+rVV10 in VASP. The learned potential PET-MAD ranked its faces and endings, and with D3 chose the arrangement, and but for magnetic metals and some other magnets set the film's thinning and inner displacements and each slab's far face, which DFT holds as they are. r²SCAN+rVV10 in our DFT code (PAW, 480 eV, dipole correction) relaxed up to 6 Å on each side of the interface, and the same atoms of each slab alone, for up to three pairs of endings. The values are those of the pair with the highest work of separation less the cost of its two cuts, which is the potential's less what the bare slabs gain in DFT. Band edges are those of the unstrained bulk crystals in HSE06, plus any spin–orbit shift, lined up by the atoms' potentials in each slab's middle, and followed to the interface along any field there. The spin–orbit shifts of PbSe are HSE06's own, on that build. They're how far the whole zone's edges move, against the mean potential, when the coupling is turned on. The spin–orbit shifts of SnF₃ are from r²SCAN in VASP.", "check_against_measurements": {"summary": "The valence offsets were compared with published measurements on 103 pairs, whatever face was measured, and the conduction offsets on 40, many of them derived from measured gaps. They were 0.91 and 0.93 eV off (root mean square). Half of the valence offsets were within 0.38 eV, but 19 missed by over 1 eV, and the worst by 3.9 eV. Sorted afterwards, those with a face that is said to be made neutral by a partly filled plane, or with a warning of a field, did no better than predicting no change, and those with a gap of over 6 eV were about 1.2 eV off. The work and the dipole are unchecked. About a fifth of the library was added after this comparison: most of its magnets, ordered alloys and semimetals, every crystal of over 24 atoms, and those with Pr, Nd or a noble gas.", "properties": {"valence offset": {"bar": "missed, with a mean error in a change of 0.92 eV, against a bar of 0.35 and 1.76 for predicting no change", "least_change_taken_as_resolved": "0.95 eV"}, "conduction offset": {"bar": "missed, with a mean error in a change of 0.70 eV, against a bar of 0.35 and 1.42 for predicting no change", "least_change_taken_as_resolved": "0.95 eV"}}}, "known_limit": "Our DFT code often warns that a k-mesh, which is shifted off Γ, lacks the crystal's symmetry. For 107 bulk crystals with that warning, the HSE06 gaps were within 0.1 eV of VASP's. Its effect on the slabs is untested.", "warnings": ["Nothing tests how far the two crystals would react in time, or whether this interface could be grown. Other faces, endings or oxygen contents can give very different values."], "caution": "Some of these results are doubtful; see the notes after them.", "substrate": {"formula": "PbSe", "space_group": "Fm-3m", "lattice_lengths_A": [6.145, 6.145, 6.145], "face": "(100)", "cells_in_the_ending": 1, "outer_planes_before_relaxing": "PbSe, PbSe at 3.1 Å", "on_the_relaxed_bare_face": "each element's outermost atom lies at a depth of 0.0 Å for Se and 0.1 Å for Pb", "hse06_gap_eV": 0.15, "r2scan_rvv10_gap_without_spin_orbit_coupling_eV": 0.57, "spin_orbit_coupling_included": true, "bare_ionisation_energy_eV": 4.52, "bare_electron_affinity_eV": 4.36}, "film": {"formula": "SnF3", "space_group": "Fm-3m", "lattice_lengths_A": [8.683, 8.683, 8.683], "face": "(100)", "cells_in_the_ending": 1, "outer_planes_before_relaxing": "F, Sn₂F₄ at 2.0 Å", "on_the_relaxed_bare_face": "each element's outermost atom lies at a depth of 0.0 Å for F and 1.7 Å for Sn", "note": "The lattice lengths are the unstrained crystal's, and the bare levels the strained film's.", "hse06_gap_eV": 3.97, "r2scan_rvv10_gap_without_spin_orbit_coupling_eV": 3.2, "spin_orbit_coupling_included": true, "bare_ionisation_energy_eV": 8.1, "bare_electron_affinity_eV": 4.14}, "fit": "1 cell of SnF₃(100) on 2 of PbSe(100), with [01-1] along [001], in 37.8 Å² and 72 atoms; the film is strained by +0.1% and +0.1% in the plane and +0.2% along its normal", "values": {"valence_offset_eV": -3.46, "conduction_offset_eV": 0.35, "work_of_separation_J_per_m2": 0.25, "shortest_distance_across_A": 2.66, "interface_dipole_eV": 0.13, "alignment": "straddling (type I), with the lower conduction edge in PbSe and the higher valence edge in PbSe"}, "standard_errors": {}, "definitions": {"valence_offset_eV": "The film's valence edge less the substrate's.", "conduction_offset_eV": "The film's conduction edge less the substrate's.", "work_of_separation_J_per_m2": "The energy to part the interface into two relaxed slabs, with the film still strained.", "shortest_distance_across_A": "The shortest distance between an atom of the substrate and one of the film.", "interface_dipole_eV": "How far joining raises the film's levels against the substrate's, from where a common vacuum level puts them."}, "search": ["the learned potential PET-MAD, with D3's dispersion, relaxed 32 placings, and has a work of separation of 0.35 J/m² for this one", "PbSe ends, before relaxing and in one cell of its face, in PbSe, PbSe at 3.1 Å", "SnF₃ ends, before relaxing and in one cell of its face, in F, Sn₂F₄ at 2.0 Å"], "other_endings": [], "bonding": "shortest distance across 2.66 Å (F–Pb, the film's atom first); contacts within 1.17 times their covalent radii and 0.7 Å of both atoms' shortest: none", "structure": {"cell_A": [[4.345, 4.345, 0.0], [-4.345, 4.345, 0.0], [0.0, 0.0, 57.6]], "symbols": "Pb Se Pb Se Pb Se Pb Se Pb Se Pb Se Pb Se Pb Se Pb Se Pb Se Pb Se Pb Se Pb Se Pb Se Pb Se Pb Se F Sn Sn F F F F F F Sn Sn F F F F F F Sn Sn F F F F F F Sn Sn F F F F F F Sn Sn F F F F F", "substrate_atoms": 32, "positions_from_the_learned_potential_A": [[2.17, 2.17, 6.85], [-0.0, 8.68, 6.83], [4.34, 4.34, 9.73], [2.17, 2.17, 9.73], [2.17, 2.17, 12.94], [0.0, 0.0, 12.94], [0.0, 0.0, 16.01], [2.17, 2.17, 16.01], [2.17, 2.17, 19.08], [0.0, 0.0, 19.08], [0.0, 0.0, 22.15], [2.17, 2.17, 22.15], [2.18, 2.18, 25.37], [-4.34, 4.34, 25.23], [-4.31, 4.34, 28.15], [-2.15, 6.51, 28.27], [2.17, 6.52, 6.85], [-0.0, 4.34, 6.83], [-0.0, 4.34, 9.73], [2.17, 6.51, 9.73], [-2.17, 2.17, 12.94], [0.0, 4.35, 12.94], [0.0, 4.35, 16.01], [-2.17, 2.17, 16.01], [-2.17, 2.17, 19.08], [0.0, 4.35, 19.08], [0.0, 4.35, 22.15], [-2.17, 2.17, 22.15], [2.18, 6.5, 25.37], [-0.0, 4.34, 25.34], [-0.11, 4.35, 28.33], [-2.15, 2.16, 28.27], [-2.6, 4.18, 50.77], [-2.16, 4.49, 48.94], [2.27, 4.53, 49.09], [-2.18, 6.5, 49.08], [-2.12, 2.52, 48.51], [-4.12, 4.51, 48.42], [-0.16, 4.48, 49.18], [-1.76, 4.8, 47.02], [1.92, 4.27, 46.95], [1.91, 4.27, 44.92], [-2.43, 4.27, 44.92], [1.68, 6.24, 44.93], [2.14, 2.3, 44.92], [-0.06, 4.04, 44.92], [3.88, 4.5, 44.93], [1.92, 4.27, 42.94], [-2.44, 4.27, 42.56], [-2.43, 4.27, 40.57], [1.91, 4.27, 40.57], [1.68, 1.89, 40.58], [-2.21, 2.3, 40.57], [-0.06, 8.38, 40.56], [-0.46, 4.5, 40.58], [-2.42, 4.27, 38.59], [1.91, 4.27, 38.21], [1.91, 4.27, 36.22], [-2.43, 4.27, 36.22], [1.68, 6.24, 36.23], [2.14, 2.3, 36.22], [-0.06, 4.04, 36.21], [3.88, 4.5, 36.23], [1.89, 4.28, 34.18], [-1.46, 4.45, 33.94], [-2.37, 4.39, 32.21], [2.54, 4.37, 32.13], [1.98, 2.05, 32.25], [-2.35, 2.39, 32.36], [-4.2, 4.4, 33.21], [-0.72, 4.36, 31.15], [-3.66, 4.34, 30.72]], "relaxed_positions_A": [[2.17, 2.17, 6.85], [-0.0, 8.68, 6.83], [4.34, 4.34, 9.73], [2.17, 2.17, 9.73], [2.17, 2.17, 12.94], [0.0, 0.0, 12.94], [0.0, 0.0, 16.01], [2.17, 2.17, 16.01], [2.17, 2.17, 19.08], [0.0, 0.0, 19.08], [0.0, 0.0, 22.15], [2.17, 2.17, 22.15], [2.18, 2.18, 25.33], [-4.32, 4.34, 25.21], [-4.31, 4.34, 28.12], [-2.13, 6.53, 28.33], [2.17, 6.52, 6.85], [-0.0, 4.34, 6.83], [-0.0, 4.34, 9.73], [2.17, 6.51, 9.73], [-2.17, 2.17, 12.94], [0.0, 4.35, 12.94], [0.0, 4.35, 16.01], [-2.17, 2.17, 16.01], [-2.17, 2.17, 19.08], [0.0, 4.35, 19.08], [0.0, 4.35, 22.15], [-2.17, 2.17, 22.15], [2.19, 6.5, 25.33], [0.01, 4.34, 25.34], [-0.07, 4.34, 28.29], [-2.13, 2.15, 28.33], [-2.58, 4.22, 50.66], [-2.13, 4.52, 48.83], [2.29, 4.56, 48.97], [-2.16, 6.53, 48.96], [-2.09, 2.55, 48.4], [-4.09, 4.54, 48.3], [-0.14, 4.51, 49.06], [-1.74, 4.84, 46.91], [1.95, 4.31, 46.84], [1.94, 4.3, 44.81], [-2.41, 4.3, 44.81], [1.7, 6.27, 44.81], [2.16, 2.33, 44.81], [-0.04, 4.07, 44.8], [3.91, 4.53, 44.82], [1.94, 4.3, 42.82], [-2.42, 4.3, 42.44], [-2.41, 4.3, 40.46], [1.94, 4.3, 40.46], [1.7, 1.93, 40.46], [-2.18, 2.33, 40.46], [-0.04, 8.42, 40.45], [-0.44, 4.53, 40.47], [-2.4, 4.3, 38.47], [1.93, 4.3, 38.09], [1.94, 4.3, 36.11], [-2.41, 4.3, 36.11], [1.7, 6.27, 36.11], [2.16, 2.33, 36.11], [-0.04, 4.07, 36.1], [3.91, 4.53, 36.12], [1.9, 4.31, 34.09], [-1.58, 4.44, 33.94], [-2.4, 4.38, 32.15], [2.54, 4.38, 32.0], [1.97, 2.04, 32.22], [-2.36, 2.39, 32.33], [-4.22, 4.4, 33.15], [-0.7, 4.36, 31.22], [-3.72, 4.33, 30.71]], "largest_force_eV_per_A": 0.013}, "notes_on_the_results": {"warnings": ["Spin–orbit coupling may close or invert PbSe's gap, so its edges may be out by a few tenths of an eV.", "The joined cell has rearranged, moving an atom of F in SnF₃ by 1.6 Å, and another search could end elsewhere.", "The comparison with measurements had no search of the whole zone, and took every spin–orbit shift from r²SCAN, so it doesn't test how the edges of PbSe are found here."]}, "run_times": ["structure search with the learned potential PET-MAD and D3 (72 atoms): 200 s on 16 vCPUs (AMD EPYC).", "r²SCAN+rVV10 potentials and edges of a bulk crystal in our DFT code, 2 runs (2 to 8 atoms): 4 to 5 s each on 16 vCPUs (AMD EPYC).", "HSE06 band edges of a bulk crystal in our DFT code, 2 runs (2 to 8 atoms): 6 to 7 s each on 16 vCPUs (AMD EPYC).", "r²SCAN+rVV10 relaxation of a slab in our DFT code, 3 runs (32 to 72 atoms): 46 to 210 s each on 16 vCPUs (AMD EPYC, Intel Xeon).", "r²SCAN+rVV10 single point of a slab in our DFT code, 3 runs (32 to 72 atoms): 15 to 93 s each on 16 vCPUs (AMD EPYC).", "HSE06 band edges of PbSe, at listed points and over the zone, in our DFT code (2 atoms): 9 s on 16 vCPUs (Intel Xeon).", "HSE06 band edges of PbSe over the zone, without and with spin–orbit coupling, each started from r²SCAN, in our DFT code (2 atoms): 41 s on 16 vCPUs (Intel Xeon).", "HSE06 band edges of SnF₃, at listed points and over the zone, in our DFT code (8 atoms): 15 s on 16 vCPUs (AMD EPYC)."]}